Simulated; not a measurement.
{"material": "P6/mmm SrAg₅(10-10) on Pbca PdSe₂(001)", "family": "metals on semiconductors and insulators", "design": {"substrate": "PdSe2", "film": "SrAg5", "fit": 1}, "method": "One abrupt interface between two stoichiometric slabs in vacuum, at 0 K, with the film strained to the substrate. Indices are on the axes of each space group's standard setting. Each crystal was relaxed beforehand in r²SCAN+rVV10 in VASP. The learned potential PET-MAD ranked its faces and endings, and with D3 chose the arrangement, and but for magnetic metals and some other magnets set the film's thinning and inner displacements and each slab's far face, which DFT holds as they are. r²SCAN+rVV10 in our DFT code (PAW, 480 eV, dipole correction) relaxed up to 6 Å on each side of the interface, and the same atoms of each slab alone, for up to three pairs of endings. The values are those of the pair with the highest work of separation less the cost of its two cuts, which is the potential's less what the bare slabs gain in DFT. Band edges are those of the unstrained bulk crystals in HSE06, plus any spin–orbit shift, lined up by the atoms' potentials in each slab's middle, and followed to the interface along any field there. The spin–orbit shifts of PdSe₂ are HSE06's own, on that build. They're how far the whole zone's edges move, against the mean potential, when the coupling is turned on.", "check_against_measurements": {"summary": "The barriers were compared with published measurements on 249 pairs, whatever face was measured and with a pair's two barriers related by its measured gap, and were 0.45 eV off for electrons and 0.53 for holes (root mean square), with the largest misses on wide gaps. Their differences between two substrates under one metal beat predicting none, though for electrons only narrowly without the gaps of over 5 eV, but those between two metals on one substrate didn't: they were 0.44 eV off against 0.38, though 70% of those measured at 0.2 eV or more had the right sign. The works were compared with those of 62 pairs, mostly from liquid drops on ceramics or glass and then raised by 28% (the median by which the solid metals' calculated surface energies exceed their liquids' measured surface tensions), and were 0.76 J/m² too high on average, most of all on nitrides, SiC and diamond, and their differences were worse than predicting none (1.04 against 0.54 J/m²). The dipole is unchecked. Where two metals' barriers were calculated to differ by 0.65 eV or more, the measured difference was typically a third of that, so a ranking of metals is the calculation's, and may not hold in real contacts. The 25 electron barriers that were calculated at 0.6 eV or less, with 1.5 eV or more for holes, were 0.5 eV too low on average. About a fifth of the library was added after this comparison: most of its magnets, ordered alloys and semimetals, every crystal of over 24 atoms, and those with Pr, Nd or a noble gas. Eleven electron barriers with those metals, seven of them Cr's, were then 0.77 eV off, or 0.43 without Cr on BN, which was 2.2 eV too low. Three more were stopped unfinished.", "properties": {"electron barrier": {"bar": "missed, with an error in a change of substrate of 0.63 eV, against a bar of 0.40 and 1.31 for predicting no change", "least_change_taken_as_resolved": "0.65 eV"}, "hole barrier": {"bar": "missed, with an error in a change of substrate of 0.80 eV, against a bar of 0.40 and 1.71 for predicting no change", "least_change_taken_as_resolved": "0.8 eV"}}, "failed": {"a barrier's change between two metals on one substrate": "an error of 0.44 eV, against a bar of 0.40 and 0.38 for predicting no change", "work of separation": "an error in a change of 1.04 J/m², against a bar of 0.45 and 0.54 for predicting no change"}}, "known_limit": "Against measurements of liquid metals on crystals with a gap, this method's works of separation did worse than predicting no change. They are those of ideal, clean faces, and can be many times the measured ones, above all on diamond, SiC and nitrides.", "warnings": ["Nothing tests how far the two crystals would react in time, or whether this interface could be grown. Other faces, endings or oxygen contents can give very different values."], "caution": "Some of these results are doubtful; see the notes after them.", "substrate": {"formula": "PdSe2", "space_group": "Pbca", "lattice_lengths_A": [5.777, 5.901, 7.745], "face": "(001)", "cells_in_the_ending": 1, "outer_planes_before_relaxing": "Se₂, Pd₂ at 0.7 Å, Se₂ at 1.4 Å", "on_the_relaxed_bare_face": "each element's outermost atom lies at a depth of 0.0 Å for Se and 0.8 Å for Pd", "hse06_gap_eV": 0.6, "r2scan_rvv10_gap_without_spin_orbit_coupling_eV": 0.07, "spin_orbit_coupling_included": true, "bare_ionisation_energy_eV": 5.09, "bare_electron_affinity_eV": 4.49}, "film": {"formula": "SrAg5", "space_group": "P6/mmm", "lattice_lengths_A": [5.697, 5.697, 4.548], "face": "(10-10)", "cells_in_the_ending": 1, "outer_planes_before_relaxing": "SrAg, Ag at 1.6 Å, Ag₂ at 2.5 Å", "on_the_relaxed_bare_face": "each element's outermost atom lies at a depth of 0.0 Å for Ag and 0.1 Å for Sr", "note": "The lattice lengths are the unstrained crystal's, and the bare levels the strained film's.", "bare_work_function_eV": 3.15}, "fit": "4 cells of SrAg₅(10-10) on 3 of PdSe₂(001), with [1-210] along [100], in 102.3 Å² and 180 atoms; the film is strained by +1.4% and −2.7% in the plane and +1.2% along its normal", "values": {"electron_barrier_eV": 0.29, "hole_barrier_eV": 0.31, "work_of_separation_J_per_m2": 1.47, "shortest_distance_across_A": 2.64, "interface_dipole_eV": -1.63}, "standard_errors": {"electron_barrier_eV": 0.2, "hole_barrier_eV": 0.2, "interface_dipole_eV": 0.2}, "definitions": {"electron_barrier_eV": "The substrate's conduction edge less the Fermi level.", "hole_barrier_eV": "The Fermi level less the substrate's valence edge.", "work_of_separation_J_per_m2": "The energy to part the interface into two relaxed slabs, with the film still strained.", "shortest_distance_across_A": "The shortest distance between an atom of the substrate and one of the film.", "interface_dipole_eV": "How far joining raises the film's levels against the substrate's, from where a common vacuum level puts them.", "standard_errors": "Rough allowances for tied endings, a field in a slab, charge in r²SCAN's bands or a semimetal's gap on the k-mesh. They aren't statistical, and leave out the method's own error."}, "search": ["the learned potential PET-MAD, with D3's dispersion, relaxed 32 placings of 2 pairs of endings, and has a work of separation of 1.55 J/m² for this one", "PdSe₂ ends, before relaxing and in one cell of its face, in Se₂, Pd₂ at 0.7 Å, Se₂ at 1.4 Å", "SrAg₅ ends, before relaxing and in one cell of its face, in SrAg, Ag at 1.6 Å, Ag₂ at 2.5 Å"], "other_endings": ["in the same DFT with SrAg₅ ending in Ag, Ag₂ at 0.8 Å, Ag at 1.6 Å, which ranks 0.55 J/m² behind: electron barrier 0.14 eV, hole barrier 0.46 eV, dipole −0.44 eV and work of separation 0.92 J/m², with a bare work function of 4.18 eV for SrAg₅ and Ag–Se nearest across (its joined cell's furthest atom, of Ag, moved 0.24 Å; less sure, for charge in r²SCAN's own bands)"], "bonding": "shortest distance across 2.64 Å (Ag–Se, the film's atom first); contacts within 1.17 times their covalent radii and 0.7 Å of both atoms' shortest: Ag–Se 7.8 per nm² at 2.64–2.76 Å, Ag–Pd 2.0 per nm² at 2.92 Å, Sr–Se 11.7 per nm² at 2.99–3.49 Å, Sr–Pd 7.8 per nm² at 3.06–3.60 Å", "structure": {"cell_A": [[5.777, 0.0, 0.0], [0.0, 17.703, 0.0], [0.0, 0.0, 50.4]], "symbols": "Se Se Pd Pd Se Se Se Se Pd Pd Se Se Se Se Pd Pd Se Se Se Se Pd Pd Se Se Se Se Pd Pd Se Se Se Se Pd Pd Se Se Se Se Pd Pd Se Se Se Se Pd Pd Se Se Se Se Pd Pd Se Se Se Se Pd Pd Se Se Se Se Pd Pd Se Se Se Se Pd Pd Se Se Se Se Pd Pd Se Se Se Se Pd Pd Se Se Se Se Pd Pd Se Se Se Se Pd Pd Se Se Se Se Pd Pd Se Se Se Se Pd Pd Se Se Ag Ag Ag Ag Sr Ag Ag Ag Ag Ag Sr Ag Ag Ag Ag Ag Sr Ag Ag Ag Ag Ag Sr Ag Ag Ag Ag Ag Sr Ag Ag Ag Ag Ag Sr Ag Ag Ag Ag Ag Sr Ag Ag Ag Ag Ag Sr Ag Ag Ag Ag Ag Sr Ag Ag Ag Ag Ag Sr Ag Ag Ag Ag Ag Sr Ag Ag Ag Ag Ag Sr Ag", "substrate_atoms": 108, "positions_from_the_learned_potential_A": [[5.14, 5.23, 7.23], [3.53, 2.28, 7.23], [2.92, 0.04, 8.02], [5.75, 2.99, 8.02], [0.64, 0.72, 8.68], [2.25, 3.67, 8.68], [3.53, 0.69, 11.04], [5.13, 3.64, 11.04], [0.0, 0.0, 11.75], [2.89, 2.95, 11.75], [2.24, 5.2, 12.47], [0.65, 2.25, 12.47], [5.13, 5.2, 14.9], [3.53, 2.25, 14.9], [2.89, 0.0, 15.62], [0.0, 2.95, 15.62], [0.65, 0.7, 16.34], [2.24, 3.65, 16.34], [3.53, 0.7, 18.77], [5.13, 3.65, 18.77], [0.0, 0.0, 19.49], [2.89, 2.95, 19.49], [2.24, 5.2, 20.21], [0.65, 2.25, 20.21], [5.13, 5.2, 22.64], [3.53, 2.25, 22.64], [2.89, 0.0, 23.36], [0.0, 2.95, 23.36], [0.64, 0.7, 24.07], [2.23, 3.64, 24.08], [3.39, 0.69, 26.43], [4.79, 3.62, 26.6], [5.61, 17.53, 26.98], [2.68, 2.8, 27.54], [1.8, 4.93, 28.68], [0.39, 2.01, 27.89], [5.14, 11.13, 7.23], [3.53, 8.18, 7.23], [2.92, 5.94, 8.02], [5.75, 8.89, 8.02], [0.64, 6.62, 8.68], [2.25, 9.57, 8.68], [3.53, 6.59, 11.04], [5.13, 9.54, 11.04], [0.0, 5.9, 11.75], [2.89, 8.85, 11.75], [2.24, 11.1, 12.47], [0.65, 8.15, 12.47], [5.13, 11.1, 14.9], [3.53, 8.15, 14.9], [2.89, 5.9, 15.62], [0.0, 8.85, 15.62], [0.65, 6.6, 16.34], [2.24, 9.55, 16.34], [3.53, 6.6, 18.77], [5.13, 9.55, 18.77], [0.0, 5.9, 19.49], [2.89, 8.85, 19.49], [2.24, 11.1, 20.21], [0.65, 8.15, 20.21], [5.13, 11.1, 22.64], [3.53, 8.15, 22.64], [2.89, 5.9, 23.36], [0.0, 8.85, 23.36], [0.65, 6.59, 24.06], [2.25, 9.55, 24.07], [3.62, 6.45, 26.16], [5.28, 9.54, 26.43], [5.75, 5.77, 27.16], [3.06, 8.68, 26.99], [2.49, 10.86, 27.89], [0.84, 7.96, 27.71], [5.14, 17.03, 7.23], [3.53, 14.08, 7.23], [2.92, 11.84, 8.02], [5.75, 14.79, 8.02], [0.64, 12.52, 8.68], [2.25, 15.47, 8.68], [3.53, 12.49, 11.04], [5.13, 15.44, 11.04], [0.0, 11.8, 11.75], [2.89, 14.75, 11.75], [2.24, 17.0, 12.47], [0.65, 14.05, 12.47], [5.13, 17.0, 14.9], [3.53, 14.05, 14.9], [2.89, 11.8, 15.62], [0.0, 14.75, 15.62], [0.65, 12.5, 16.34], [2.24, 15.45, 16.34], [3.53, 12.5, 18.77], [5.13, 15.45, 18.77], [0.0, 11.8, 19.49], [2.89, 14.75, 19.49], [2.24, 17.0, 20.21], [0.65, 14.05, 20.21], [5.13, 17.0, 22.64], [3.53, 14.05, 22.64], [2.89, 11.8, 23.36], [0.0, 14.75, 23.36], [0.65, 12.49, 24.08], [2.23, 15.44, 24.06], [3.87, 12.47, 26.59], [5.03, 15.31, 26.16], [0.2, 11.65, 27.53], [2.91, 14.62, 27.16], [2.05, 16.81, 27.71], [1.09, 13.78, 28.68], [4.33, 0.47, 43.17], [5.72, 2.69, 42.36], [2.94, 2.69, 42.36], [1.44, 0.47, 41.75], [4.33, 0.47, 39.99], [1.44, 2.69, 39.99], [1.44, 0.47, 38.35], [2.88, 2.69, 37.52], [5.77, 2.69, 37.52], [4.33, 0.47, 36.69], [1.44, 0.47, 35.02], [4.33, 2.69, 35.02], [4.32, 0.47, 33.32], [0.01, 2.69, 32.58], [2.93, 2.67, 32.57], [1.4, 0.48, 31.78], [4.14, 0.42, 29.79], [1.55, 2.67, 30.2], [4.33, 4.9, 43.17], [5.72, 7.11, 42.36], [2.94, 7.11, 42.36], [1.44, 4.9, 41.75], [4.33, 4.9, 39.99], [1.44, 7.11, 39.99], [1.44, 4.9, 38.35], [2.88, 7.11, 37.52], [5.77, 7.11, 37.52], [4.33, 4.9, 36.69], [1.44, 4.9, 35.02], [4.33, 7.11, 35.02], [4.35, 4.9, 33.3], [5.77, 7.12, 32.5], [2.92, 7.12, 32.61], [1.5, 4.91, 31.84], [4.56, 4.69, 29.78], [1.69, 7.16, 30.15], [4.33, 9.33, 43.17], [5.72, 11.54, 42.36], [2.94, 11.54, 42.36], [1.44, 9.33, 41.75], [4.33, 9.32, 39.99], [1.44, 11.54, 39.99], [1.44, 9.32, 38.35], [2.88, 11.54, 37.52], [5.77, 11.54, 37.52], [4.33, 9.32, 36.69], [1.44, 9.32, 35.02], [4.33, 11.54, 35.02], [4.33, 9.32, 33.33], [5.73, 11.51, 32.56], [2.87, 11.55, 32.58], [1.5, 9.32, 31.78], [4.53, 9.27, 29.79], [1.32, 11.51, 30.2], [4.33, 13.75, 43.17], [5.72, 15.96, 42.36], [2.94, 15.97, 42.36], [1.44, 13.75, 41.75], [4.33, 13.75, 39.99], [1.44, 15.96, 39.99], [1.44, 13.75, 38.35], [2.88, 15.96, 37.52], [5.77, 15.96, 37.52], [4.33, 13.75, 36.69], [1.44, 13.75, 35.02], [4.33, 15.96, 35.02], [4.31, 13.76, 33.3], [5.75, 15.98, 32.61], [2.88, 15.97, 32.5], [1.37, 13.76, 31.84], [4.1, 13.52, 29.77], [1.18, 16.02, 30.15]], "relaxed_positions_A": [[5.14, 5.23, 7.23], [3.53, 2.28, 7.23], [2.92, 0.04, 8.02], [5.75, 2.99, 8.02], [0.64, 0.72, 8.68], [2.25, 3.67, 8.68], [3.53, 0.69, 11.04], [5.13, 3.64, 11.04], [0.0, 0.0, 11.75], [2.89, 2.95, 11.75], [2.24, 5.2, 12.47], [0.65, 2.25, 12.47], [5.13, 5.2, 14.9], [3.53, 2.25, 14.9], [2.89, 0.0, 15.62], [0.0, 2.95, 15.62], [0.65, 0.7, 16.34], [2.24, 3.65, 16.34], [3.53, 0.7, 18.77], [5.13, 3.65, 18.77], [0.0, 0.0, 19.49], [2.89, 2.95, 19.49], [2.24, 5.2, 20.21], [0.65, 2.25, 20.21], [5.13, 5.2, 22.64], [3.53, 2.25, 22.64], [2.89, 0.0, 23.36], [0.0, 2.95, 23.36], [0.64, 0.7, 24.09], [2.23, 3.65, 24.08], [3.43, 0.7, 26.39], [4.78, 3.65, 26.56], [5.62, 17.54, 27.03], [2.71, 2.8, 27.51], [1.83, 4.92, 28.64], [0.41, 2.03, 27.95], [5.14, 11.13, 7.23], [3.53, 8.18, 7.23], [2.92, 5.94, 8.02], [5.75, 8.89, 8.02], [0.64, 6.62, 8.68], [2.25, 9.57, 8.68], [3.53, 6.59, 11.04], [5.13, 9.54, 11.04], [0.0, 5.9, 11.75], [2.89, 8.85, 11.75], [2.24, 11.1, 12.47], [0.65, 8.15, 12.47], [5.13, 11.1, 14.9], [3.53, 8.15, 14.9], [2.89, 5.9, 15.62], [0.0, 8.85, 15.62], [0.65, 6.6, 16.34], [2.24, 9.55, 16.34], [3.53, 6.6, 18.77], [5.13, 9.55, 18.77], [0.0, 5.9, 19.49], [2.89, 8.85, 19.49], [2.24, 11.1, 20.21], [0.65, 8.15, 20.21], [5.13, 11.1, 22.64], [3.53, 8.15, 22.64], [2.89, 5.9, 23.36], [0.0, 8.85, 23.36], [0.66, 6.6, 24.07], [2.25, 9.55, 24.09], [3.7, 6.54, 26.09], [5.23, 9.55, 26.4], [5.74, 5.77, 27.19], [3.04, 8.69, 27.03], [2.47, 10.88, 27.95], [0.81, 7.96, 27.77], [5.14, 17.03, 7.23], [3.53, 14.08, 7.23], [2.92, 11.84, 8.02], [5.75, 14.79, 8.02], [0.64, 12.52, 8.68], [2.25, 15.47, 8.68], [3.53, 12.49, 11.04], [5.13, 15.44, 11.04], [0.0, 11.8, 11.75], [2.89, 14.75, 11.75], [2.24, 17.0, 12.47], [0.65, 14.05, 12.47], [5.13, 17.0, 14.9], [3.53, 14.05, 14.9], [2.89, 11.8, 15.62], [0.0, 14.75, 15.62], [0.65, 12.5, 16.34], [2.24, 15.45, 16.34], [3.53, 12.5, 18.77], [5.13, 15.45, 18.77], [0.0, 11.8, 19.49], [2.89, 14.75, 19.49], [2.24, 17.0, 20.21], [0.65, 14.05, 20.21], [5.13, 17.0, 22.64], [3.53, 14.05, 22.64], [2.89, 11.8, 23.36], [0.0, 14.75, 23.36], [0.66, 12.5, 24.08], [2.23, 15.45, 24.07], [3.88, 12.51, 26.56], [4.96, 15.39, 26.09], [0.18, 11.65, 27.51], [2.92, 14.62, 27.19], [2.08, 16.81, 27.76], [1.05, 13.77, 28.64], [4.33, 0.48, 43.2], [5.72, 2.69, 42.4], [2.94, 2.7, 42.4], [1.44, 0.48, 41.78], [4.33, 0.48, 40.03], [1.44, 2.69, 40.02], [1.44, 0.48, 38.39], [2.88, 2.69, 37.55], [5.77, 2.69, 37.56], [4.33, 0.48, 36.72], [1.44, 0.48, 35.06], [4.33, 2.69, 35.06], [4.32, 0.48, 33.37], [0.01, 2.7, 32.59], [2.92, 2.67, 32.61], [1.39, 0.48, 31.81], [4.14, 0.43, 29.8], [1.61, 2.67, 30.21], [4.33, 4.91, 43.2], [5.72, 7.12, 42.4], [2.94, 7.12, 42.4], [1.44, 4.91, 41.78], [4.33, 4.9, 40.03], [1.44, 7.12, 40.02], [1.44, 4.9, 38.39], [2.88, 7.12, 37.55], [5.77, 7.12, 37.56], [4.33, 4.9, 36.72], [1.44, 4.91, 35.06], [4.33, 7.12, 35.06], [4.36, 4.91, 33.33], [5.79, 7.13, 32.52], [2.94, 7.13, 32.61], [1.51, 4.91, 31.87], [4.58, 4.71, 29.81], [1.69, 7.16, 30.17], [4.33, 9.33, 43.2], [5.72, 11.55, 42.4], [2.94, 11.55, 42.4], [1.44, 9.33, 41.78], [4.33, 9.33, 40.03], [1.44, 11.54, 40.02], [1.44, 9.33, 38.39], [2.88, 11.54, 37.55], [5.77, 11.55, 37.56], [4.33, 9.33, 36.72], [1.44, 9.33, 35.06], [4.33, 11.54, 35.06], [4.33, 9.33, 33.37], [5.74, 11.52, 32.61], [2.87, 11.56, 32.59], [1.5, 9.33, 31.81], [4.52, 9.28, 29.8], [1.27, 11.52, 30.21], [4.33, 13.76, 43.2], [5.72, 15.97, 42.4], [2.94, 15.97, 42.4], [1.44, 13.76, 41.78], [4.33, 13.76, 40.03], [1.44, 15.97, 40.02], [1.44, 13.76, 38.39], [2.88, 15.97, 37.55], [5.77, 15.97, 37.56], [4.33, 13.76, 36.72], [1.44, 13.76, 35.06], [4.33, 15.97, 35.06], [4.31, 13.76, 33.33], [5.72, 15.98, 32.61], [2.87, 15.97, 32.52], [1.37, 13.76, 31.86], [4.08, 13.55, 29.8], [1.19, 16.01, 30.17]], "largest_force_eV_per_A": 0.054}, "notes_on_the_results": {"warnings": ["The Fermi level has reached r²SCAN's own valence band, whose carriers hold it back, so the barriers are less sure. The edges are read just behind the relaxed atoms.", "The comparison with measurements had no search of the whole zone, and took every spin–orbit shift from r²SCAN, so it doesn't test how the edges of PdSe₂ are found here."]}, "run_times": ["structure search with the learned potential PET-MAD and D3 (180 atoms): 267 s on 16 vCPUs (AMD EPYC).", "r²SCAN+rVV10 potentials and edges of a bulk crystal in our DFT code (12 atoms): 7 s on 16 vCPUs (AMD EPYC).", "HSE06 band edges of a bulk crystal in our DFT code (12 atoms): 19 s on 16 vCPUs (AMD EPYC).", "r²SCAN+rVV10 relaxation of a slab in our DFT code, 5 runs (72 to 180 atoms): 82 to 2,459 s each on 16 vCPUs (AMD EPYC, Intel Xeon).", "r²SCAN+rVV10 single point of a slab in our DFT code, 2 runs (180 atoms): 361 to 522 s each on 60 vCPUs (Intel Xeon).", "r²SCAN+rVV10 single point of a slab in our DFT code, 3 runs (72 to 108 atoms): 90 to 482 s each on 16 vCPUs (Intel Xeon).", "HSE06 band edges of PdSe₂, at listed points and over the zone, in our DFT code (12 atoms): 21 s on 16 vCPUs (AMD EPYC).", "HSE06 band edges of PdSe₂ over the zone, without and with spin–orbit coupling, each started from r²SCAN, in our DFT code (12 atoms): 339 s on 16 vCPUs (Intel Xeon)."]}